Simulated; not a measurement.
{"material": "Pm-3m YB₆(110) on I4/mmm CaO₂(001)", "family": "metals on semiconductors and insulators", "design": {"substrate": "CaO2", "film": "YB6", "fit": 1}, "method": "One abrupt interface between two stoichiometric slabs in vacuum, at 0 K, with the film strained to the substrate. Indices are on the axes of each space group's standard setting. Each crystal was relaxed beforehand in r²SCAN+rVV10 in VASP. The learned potential PET-MAD ranked its faces and endings, and with D3 chose the arrangement, and but for magnetic metals and some other magnets set the film's thinning and inner displacements and each slab's far face, which DFT holds as they are. r²SCAN+rVV10 in our DFT code (PAW, 480 eV, dipole correction) relaxed up to 6 Å on each side of the interface, and the same atoms of each slab alone, for up to three pairs of endings. The values are those of the pair with the highest work of separation less the cost of its two cuts, which is the potential's less what the bare slabs gain in DFT. Band edges are those of the unstrained bulk crystals in HSE06, plus any spin–orbit shift from r²SCAN in VASP, lined up by the atoms' potentials in each slab's middle, and followed to the interface along any field there.", "check_against_measurements": {"summary": "The barriers were compared with published measurements on 249 pairs, whatever face was measured and with a pair's two barriers related by its measured gap, and were 0.45 eV off for electrons and 0.53 for holes (root mean square), with the largest misses on wide gaps. Their differences between two substrates under one metal beat predicting none, though for electrons only narrowly without the gaps of over 5 eV, but those between two metals on one substrate didn't: they were 0.44 eV off against 0.38, though 70% of those measured at 0.2 eV or more had the right sign. The works were compared with those of 62 pairs, mostly from liquid drops on ceramics or glass and then raised by 28% (the median by which the solid metals' calculated surface energies exceed their liquids' measured surface tensions), and were 0.76 J/m² too high on average, most of all on nitrides, SiC and diamond, and their differences were worse than predicting none (1.04 against 0.54 J/m²). The dipole is unchecked. Where two metals' barriers were calculated to differ by 0.65 eV or more, the measured difference was typically a third of that, so a ranking of metals is the calculation's, and may not hold in real contacts. The 25 electron barriers that were calculated at 0.6 eV or less, with 1.5 eV or more for holes, were 0.5 eV too low on average. About a fifth of the library was added after this comparison: most of its magnets, ordered alloys and semimetals, every crystal of over 24 atoms, and those with Pr, Nd or a noble gas. Eleven electron barriers with those metals, seven of them Cr's, were then 0.77 eV off, or 0.43 without Cr on BN, which was 2.2 eV too low. Three more were stopped unfinished.", "properties": {"electron barrier": {"bar": "missed, with an error in a change of substrate of 0.63 eV, against a bar of 0.40 and 1.31 for predicting no change", "least_change_taken_as_resolved": "0.65 eV"}, "hole barrier": {"bar": "missed, with an error in a change of substrate of 0.80 eV, against a bar of 0.40 and 1.71 for predicting no change", "least_change_taken_as_resolved": "0.8 eV"}}, "failed": {"a barrier's change between two metals on one substrate": "an error of 0.44 eV, against a bar of 0.40 and 0.38 for predicting no change", "work of separation": "an error in a change of 1.04 J/m², against a bar of 0.45 and 0.54 for predicting no change"}}, "known_limit": "Against measurements of liquid metals on crystals with a gap, this method's works of separation did worse than predicting no change. They are those of ideal, clean faces, and can be many times the measured ones, above all on diamond, SiC and nitrides. Our DFT code often warns that a k-mesh, which is shifted off Γ, lacks the crystal's symmetry. For 107 bulk crystals with that warning, the HSE06 gaps were within 0.1 eV of VASP's. Its effect on the slabs is untested.", "warnings": ["Nothing tests how far the two crystals would react in time, or whether this interface could be grown. Other faces, endings or oxygen contents can give very different values."], "caution": "Some of these results are doubtful; see the notes after them.", "substrate": {"formula": "CaO2", "space_group": "I4/mmm", "lattice_lengths_A": [3.273, 3.273, 6.634], "face": "(001)", "cells_in_the_ending": 1, "outer_planes_before_relaxing": "O, Ca at 0.8 Å, O at 1.5 Å", "on_the_relaxed_bare_face": "each element's outermost atom lies at a depth of 0.0 Å for O and 0.8 Å for Ca", "hse06_gap_eV": 5.11, "r2scan_rvv10_gap_without_spin_orbit_coupling_eV": 3.51, "spin_orbit_coupling_included": false, "bare_ionisation_energy_eV": 6.45, "bare_electron_affinity_eV": 1.34}, "film": {"formula": "YB6", "space_group": "Pm-3m", "lattice_lengths_A": [4.086, 4.086, 4.086], "face": "(110)", "cells_in_the_ending": 1, "outer_planes_before_relaxing": "B₂, B₂ at 1.1 Å, YB₂ at 2.0 Å, B₂ at 2.9 Å", "on_the_relaxed_bare_face": "each element's outermost atom lies at a depth of 0.0 Å for B and 1.6 Å for Y", "note": "The lattice lengths are the unstrained crystal's, and the bare levels the strained film's.", "bare_work_function_eV": 5.59}, "fit": "4 cells of YB₆(110) on 9 of CaO₂(001), with [1-1-2] along [100], in 96.4 Å² and 274 atoms; the film is strained by +4.1% and −1.9% in the plane and −1.3% along its normal", "values": {"electron_barrier_eV": 3.13, "hole_barrier_eV": 1.98, "work_of_separation_J_per_m2": 4.78, "shortest_distance_across_A": 1.29, "interface_dipole_eV": 1.12}, "standard_errors": {}, "definitions": {"electron_barrier_eV": "The substrate's conduction edge less the Fermi level.", "hole_barrier_eV": "The Fermi level less the substrate's valence edge.", "work_of_separation_J_per_m2": "The energy to part the interface into two relaxed slabs, with the film still strained.", "shortest_distance_across_A": "The shortest distance between an atom of the substrate and one of the film.", "interface_dipole_eV": "How far joining raises the film's levels against the substrate's, from where a common vacuum level puts them."}, "search": ["the learned potential PET-MAD, with D3's dispersion, relaxed 32 placings of 2 pairs of endings, and has a work of separation of 4.56 J/m² for this one", "CaO₂ ends, before relaxing and in one cell of its face, in O, Ca at 0.8 Å, O at 1.5 Å", "YB₆ ends, before relaxing and in one cell of its face, in B₂, B₂ at 1.1 Å, YB₂ at 2.0 Å, B₂ at 2.9 Å"], "other_endings": [], "bonding": "shortest distance across 1.29 Å (B–O, the film's atom first); contacts within 1.17 times their covalent radii and 0.7 Å of both atoms' shortest: B–O 12.4 per nm² at 1.29–1.57 Å", "structure": {"cell_A": [[-9.819, 0.0, 0.0], [-3.273, -9.819, 0.0], [0.0, 0.0, 44.8]], "symbols": "O Ca O O Ca O O Ca O O Ca O O Ca O O Ca O O Ca O O Ca O O Ca O O Ca O O Ca O O Ca O O Ca O O Ca O O Ca O O Ca O O Ca O O Ca O O Ca O O Ca O O Ca O O Ca O O Ca O O Ca O O Ca O O Ca O O Ca O O Ca O O Ca O O Ca O O Ca O O Ca O O Ca O O Ca O O Ca O O Ca O O Ca O O Ca O O Ca O O Ca O O Ca O O Ca O O Ca O O Ca O O Ca O O Ca O O Ca O O Ca O O Ca O O Ca O O Ca O O Ca O O Ca O O Ca O Y B B B B B B Y B B B B B B Y B B B B B B Y B B B B B B Y B B B B B B Y B B B B B B Y B B B B B B Y B B B B B B Y B B B B B B Y B B B B B B Y B B B B B B Y B B B B B B Y B B B B B B Y B B B B B B Y B B B B B B Y B B B B B B", "substrate_atoms": 162, "positions_from_the_learned_potential_A": [[-9.82, -6.56, 7.27], [-8.19, -4.92, 8.09], [-9.82, -6.55, 8.78], [-8.2, -4.9, 10.63], [-9.83, -6.55, 11.39], [-8.18, -4.91, 12.13], [-9.82, -6.55, 13.94], [-8.18, -4.91, 14.7], [-9.82, -6.55, 15.45], [-8.18, -4.91, 17.26], [-9.82, -6.55, 18.01], [-8.18, -4.91, 18.76], [-9.82, -6.55, 20.58], [-8.16, -4.93, 21.53], [-9.82, -6.6, 22.04], [-8.17, -4.85, 24.03], [-9.79, -6.56, 24.28], [-9.62, -3.71, 26.89], [-9.82, -3.28, 7.27], [-8.19, -1.64, 8.09], [-9.82, -3.28, 8.78], [-8.2, -1.63, 10.63], [-9.83, -3.27, 11.39], [-8.18, -1.64, 12.13], [-9.82, -3.27, 13.94], [-8.18, -1.64, 14.7], [-9.82, -3.27, 15.45], [-8.18, -1.64, 17.26], [-9.82, -3.27, 18.01], [-8.18, -1.64, 18.76], [-9.82, -3.27, 20.58], [-8.18, -1.64, 21.06], [-9.74, -3.16, 22.06], [-8.18, -1.53, 24.95], [-9.88, -3.39, 24.35], [-9.08, -0.5, 26.89], [-6.55, -6.56, 7.27], [-4.91, -4.92, 8.09], [-6.55, -6.55, 8.78], [-4.92, -4.9, 10.63], [-6.56, -6.55, 11.39], [-4.91, -4.91, 12.13], [-6.55, -6.55, 13.94], [-4.91, -4.91, 14.7], [-6.55, -6.55, 15.45], [-4.91, -4.91, 17.26], [-6.55, -6.55, 18.01], [-4.91, -4.91, 18.76], [-6.55, -6.55, 20.58], [-4.91, -4.93, 21.04], [-6.41, -6.46, 22.07], [-4.86, -5.01, 24.65], [-6.7, -6.68, 24.45], [-5.53, -4.77, 26.05], [-6.55, -3.28, 7.27], [-4.91, -1.64, 8.09], [-6.55, -3.28, 8.78], [-4.92, -1.63, 10.63], [-6.56, -3.27, 11.39], [-4.91, -1.64, 12.13], [-6.55, -3.27, 13.94], [-4.91, -1.64, 14.7], [-6.55, -3.27, 15.45], [-4.91, -1.64, 17.26], [-6.55, -3.27, 18.01], [-4.91, -1.64, 18.76], [-6.55, -3.27, 20.58], [-4.91, -1.66, 21.54], [-6.54, -3.3, 22.07], [-4.91, -1.7, 24.18], [-6.53, -3.31, 24.39], [-6.28, -0.42, 27.17], [-6.55, -0.01, 7.27], [-8.19, -8.19, 8.09], [-6.55, -0.01, 8.78], [-8.2, -8.18, 10.63], [-9.83, -9.82, 11.39], [-8.18, -8.18, 12.13], [-6.55, 0.0, 13.94], [-8.18, -8.18, 14.7], [-6.55, 0.0, 15.45], [-8.18, -8.18, 17.26], [-6.55, 0.0, 18.01], [-8.18, -8.18, 18.76], [-6.55, 0.0, 20.58], [-8.17, -8.22, 21.43], [-6.66, -0.18, 22.06], [-8.14, -8.31, 23.74], [-9.69, -9.72, 24.5], [-8.45, -7.15, 26.03], [-3.28, -6.56, 7.27], [-1.64, -4.92, 8.09], [-3.27, -6.55, 8.78], [-1.65, -4.9, 10.63], [-3.28, -6.55, 11.39], [-11.46, -4.91, 12.13], [-3.27, -6.55, 13.94], [-1.64, -4.91, 14.7], [-3.27, -6.55, 15.45], [-1.64, -4.91, 17.26], [-3.27, -6.55, 18.01], [-1.64, -4.91, 18.76], [-3.27, -6.55, 20.58], [-11.45, -4.92, 21.52], [-3.31, -6.54, 22.06], [-11.44, -4.92, 23.92], [-3.18, -6.59, 24.34], [-2.17, -4.44, 26.56], [-3.28, -3.28, 7.27], [-1.64, -1.64, 8.09], [-3.27, -3.28, 8.78], [-1.65, -1.63, 10.63], [-3.28, -3.27, 11.39], [-1.64, -1.64, 12.13], [-3.27, -3.27, 13.94], [-1.64, -1.64, 14.7], [-3.27, -3.27, 15.45], [-1.64, -1.64, 17.26], [-3.27, -3.27, 18.01], [-1.64, -1.64, 18.76], [-3.27, -3.27, 20.58], [-1.62, -1.65, 21.16], [-3.37, -3.39, 22.07], [-1.54, -1.64, 23.82], [-3.19, -3.24, 24.43], [-1.71, -1.59, 25.32], [-3.28, -0.01, 7.27], [-4.91, -8.19, 8.09], [-3.27, -0.01, 8.78], [-4.92, -8.18, 10.63], [-6.56, -9.82, 11.39], [-4.91, -8.18, 12.13], [-3.27, 0.0, 13.94], [-4.91, -8.18, 14.7], [-3.27, 0.0, 15.45], [-4.91, -8.18, 17.26], [-3.27, 0.0, 18.01], [-4.91, -8.18, 18.76], [-3.27, 0.0, 20.58], [-4.9, -8.2, 21.53], [-3.15, -0.15, 22.04], [-4.9, -8.17, 24.15], [-3.26, -0.03, 24.27], [-5.98, -7.14, 27.02], [-9.82, -0.01, 7.27], [-11.46, -8.19, 8.09], [-9.82, -0.01, 8.78], [-11.47, -8.18, 10.63], [-3.28, -9.82, 11.39], [-11.46, -8.18, 12.13], [0.0, 0.0, 13.94], [-11.46, -8.18, 14.7], [0.0, 0.0, 15.45], [-11.46, -8.18, 17.26], [0.0, 0.0, 18.01], [-11.46, -8.18, 18.76], [0.0, 0.0, 20.58], [-11.44, -8.2, 21.22], [-9.74, -0.05, 22.07], [-11.44, -8.3, 23.81], [-3.36, -9.72, 24.5], [-11.43, -8.02, 25.29], [-1.7, -0.65, 37.29], [-3.95, -5.85, 37.53], [-6.07, -7.31, 37.51], [-4.47, -7.32, 36.99], [-5.54, -5.83, 36.99], [-3.92, -8.34, 35.79], [-6.17, -4.89, 35.76], [-6.71, -8.15, 34.88], [-12.23, -8.36, 34.84], [-4.41, -9.79, 34.87], [-6.19, -4.88, 34.02], [-3.94, -8.35, 34.03], [-5.59, -5.93, 32.92], [-4.59, -7.36, 32.92], [-1.8, -0.73, 31.98], [-4.06, -5.95, 32.07], [-6.08, -7.36, 32.02], [-4.54, -7.41, 31.19], [-5.52, -5.91, 31.18], [-3.87, -8.42, 30.04], [-6.12, -4.83, 30.09], [-6.74, -8.12, 29.21], [-12.19, -8.39, 29.09], [-4.41, -9.8, 29.09], [-6.16, -4.78, 28.37], [-3.91, -8.31, 28.29], [-5.37, -5.63, 27.16], [-4.66, -7.15, 27.43], [-11.52, -8.01, 37.29], [-10.5, -3.4, 37.53], [-2.79, -4.85, 37.51], [-11.02, -4.86, 36.99], [-2.27, -3.38, 36.99], [-10.47, -5.89, 35.79], [-2.89, -2.43, 35.76], [-3.44, -5.69, 34.88], [-8.96, -5.9, 34.84], [-10.96, -7.33, 34.87], [-2.92, -2.43, 34.02], [-10.49, -5.9, 34.03], [-2.32, -3.47, 32.92], [-11.14, -4.91, 32.92], [-11.63, -8.16, 31.95], [-10.65, -3.47, 32.06], [-2.83, -4.9, 32.06], [-11.15, -4.94, 31.2], [-2.34, -3.46, 31.16], [-10.47, -5.97, 30.11], [-2.98, -2.4, 30.04], [-3.39, -5.71, 29.32], [-8.91, -5.96, 29.33], [-10.91, -7.36, 29.11], [-3.03, -2.32, 28.27], [-10.35, -5.91, 28.34], [-2.27, -3.51, 27.53], [-10.74, -4.6, 27.38], [-8.24, -5.56, 37.29], [-7.22, -0.94, 37.53], [-9.34, -2.4, 37.51], [-7.75, -2.41, 36.99], [-8.82, -0.92, 36.99], [-7.2, -3.43, 35.79], [-12.71, -9.8, 35.76], [-9.98, -3.24, 34.88], [-5.69, -3.45, 34.84], [-7.69, -4.88, 34.87], [-12.74, -9.79, 34.02], [-7.21, -3.44, 34.03], [-8.87, -1.02, 32.92], [-7.87, -2.45, 32.92], [-8.29, -5.64, 32.01], [-7.37, -1.02, 32.06], [-9.38, -2.44, 32.07], [-7.87, -2.48, 31.22], [-8.86, -1.04, 31.13], [-7.23, -3.48, 30.14], [-9.42, -0.06, 29.91], [-9.99, -3.33, 29.43], [-5.79, -3.34, 29.2], [-7.62, -4.97, 29.32], [-12.78, -9.74, 28.1], [-7.37, -3.51, 28.4], [-8.44, -1.58, 26.29], [-8.44, -3.02, 27.18], [-4.97, -3.1, 37.29], [-7.22, -8.31, 37.53], [-9.34, -9.76, 37.51], [-7.75, -9.77, 36.99], [-8.82, -8.28, 36.99], [-3.92, -0.98, 35.79], [-9.44, -7.34, 35.76], [-6.71, -0.78, 34.88], [-2.41, -1.0, 34.84], [-4.41, -2.42, 34.87], [-9.47, -7.34, 34.02], [-3.94, -0.99, 34.03], [-8.87, -8.38, 32.92], [-7.87, -9.82, 32.92], [-5.07, -2.79, 32.0], [-7.36, -8.38, 32.05], [-6.09, -0.02, 32.07], [-7.86, -9.82, 31.2], [-8.88, -8.41, 31.2], [-3.94, -0.96, 30.08], [-9.49, -7.4, 30.11], [-6.72, -0.76, 29.31], [-2.46, -0.95, 29.15], [-4.49, -2.34, 29.18], [-9.32, -7.33, 28.4], [-4.0, -0.86, 28.33], [-8.49, -7.96, 27.03], [-8.32, -9.69, 27.38]], "relaxed_positions_A": [[-9.82, -6.56, 7.27], [-8.19, -4.92, 8.09], [-9.82, -6.55, 8.78], [-8.2, -4.9, 10.63], [-9.83, -6.55, 11.39], [-8.18, -4.91, 12.13], [-9.82, -6.55, 13.94], [-8.18, -4.91, 14.7], [-9.82, -6.55, 15.45], [-8.18, -4.91, 17.26], [-9.82, -6.55, 18.01], [-8.18, -4.91, 18.76], [-9.82, -6.55, 20.58], [-8.19, -4.91, 21.57], [-9.85, -6.58, 22.04], [-8.18, -4.83, 23.97], [-9.79, -6.56, 24.28], [-9.62, -3.7, 26.83], [-9.82, -3.28, 7.27], [-8.19, -1.64, 8.09], [-9.82, -3.28, 8.78], [-8.2, -1.63, 10.63], [-9.83, -3.27, 11.39], [-8.18, -1.64, 12.13], [-9.82, -3.27, 13.94], [-8.18, -1.64, 14.7], [-9.82, -3.27, 15.45], [-8.18, -1.64, 17.26], [-9.82, -3.27, 18.01], [-8.18, -1.64, 18.76], [-9.82, -3.27, 20.58], [-8.18, -1.64, 21.05], [-9.78, -3.13, 22.05], [-8.2, -1.53, 24.93], [-9.88, -3.38, 24.34], [-9.1, -0.51, 26.88], [-6.55, -6.56, 7.27], [-4.91, -4.92, 8.09], [-6.55, -6.55, 8.78], [-4.92, -4.9, 10.63], [-6.56, -6.55, 11.39], [-4.91, -4.91, 12.13], [-6.55, -6.55, 13.94], [-4.91, -4.91, 14.7], [-6.55, -6.55, 15.45], [-4.91, -4.91, 17.26], [-6.55, -6.55, 18.01], [-4.91, -4.91, 18.76], [-6.55, -6.55, 20.58], [-4.92, -4.93, 21.03], [-6.44, -6.44, 22.07], [-4.87, -5.02, 24.6], [-6.71, -6.66, 24.46], [-5.57, -4.78, 25.96], [-6.55, -3.28, 7.27], [-4.91, -1.64, 8.09], [-6.55, -3.28, 8.78], [-4.92, -1.63, 10.63], [-6.56, -3.27, 11.39], [-4.91, -1.64, 12.13], [-6.55, -3.27, 13.94], [-4.91, -1.64, 14.7], [-6.55, -3.27, 15.45], [-4.91, -1.64, 17.26], [-6.55, -3.27, 18.01], [-4.91, -1.64, 18.76], [-6.55, -3.27, 20.58], [-4.93, -1.65, 21.6], [-6.59, -3.25, 22.06], [-4.92, -1.69, 24.13], [-6.54, -3.31, 24.37], [-6.28, -0.43, 27.13], [-6.55, -0.01, 7.27], [-8.19, -8.19, 8.09], [-6.55, -0.01, 8.78], [-8.2, -8.18, 10.63], [-9.83, -9.82, 11.39], [-8.18, -8.18, 12.13], [-6.55, 0.0, 13.94], [-8.18, -8.18, 14.7], [-6.55, 0.0, 15.45], [-8.18, -8.18, 17.26], [-6.55, 0.0, 18.01], [-8.18, -8.18, 18.76], [-6.55, 0.0, 20.58], [-8.17, -8.21, 21.45], [-6.69, -0.13, 22.06], [-8.15, -8.3, 23.77], [-9.71, -9.73, 24.5], [-8.49, -6.97, 26.07], [-3.28, -6.56, 7.27], [-1.64, -4.92, 8.09], [-3.27, -6.55, 8.78], [-1.65, -4.9, 10.63], [-3.28, -6.55, 11.39], [-11.46, -4.91, 12.13], [-3.27, -6.55, 13.94], [-1.64, -4.91, 14.7], [-3.27, -6.55, 15.45], [-1.64, -4.91, 17.26], [-3.27, -6.55, 18.01], [-1.64, -4.91, 18.76], [-3.27, -6.55, 20.58], [-11.46, -4.9, 21.55], [-3.34, -6.5, 22.06], [-11.45, -4.92, 23.91], [-3.17, -6.59, 24.34], [-2.19, -4.43, 26.55], [-3.28, -3.28, 7.27], [-1.64, -1.64, 8.09], [-3.27, -3.28, 8.78], [-1.65, -1.63, 10.63], [-3.28, -3.27, 11.39], [-1.64, -1.64, 12.13], [-3.27, -3.27, 13.94], [-1.64, -1.64, 14.7], [-3.27, -3.27, 15.45], [-1.64, -1.64, 17.26], [-3.27, -3.27, 18.01], [-1.64, -1.64, 18.76], [-3.27, -3.27, 20.58], [-1.63, -1.63, 21.16], [-3.41, -3.38, 22.06], [-1.56, -1.63, 23.82], [-3.19, -3.25, 24.44], [-1.71, -1.61, 25.32], [-3.28, -0.01, 7.27], [-4.91, -8.19, 8.09], [-3.27, -0.01, 8.78], [-4.92, -8.18, 10.63], [-6.56, -9.82, 11.39], [-4.91, -8.18, 12.13], [-3.27, 0.0, 13.94], [-4.91, -8.18, 14.7], [-3.27, 0.0, 15.45], [-4.91, -8.18, 17.26], [-3.27, 0.0, 18.01], [-4.91, -8.18, 18.76], [-3.27, 0.0, 20.58], [-4.91, -8.19, 21.62], [-3.18, -0.13, 22.04], [-4.91, -8.17, 24.11], [-3.28, -0.01, 24.31], [-5.99, -7.13, 26.97], [-9.82, -0.01, 7.27], [-11.46, -8.19, 8.09], [-9.82, -0.01, 8.78], [-11.47, -8.18, 10.63], [-3.28, -9.82, 11.39], [-11.46, -8.18, 12.13], [0.0, 0.0, 13.94], [-11.46, -8.18, 14.7], [0.0, 0.0, 15.45], [-11.46, -8.18, 17.26], [0.0, 0.0, 18.01], [-11.46, -8.18, 18.76], [0.0, 0.0, 20.58], [-11.45, -8.19, 21.24], [-9.77, -0.05, 22.06], [-11.46, -8.3, 23.79], [-3.36, -9.72, 24.51], [-11.44, -8.04, 25.27], [-1.67, -0.63, 37.29], [-3.92, -5.83, 37.53], [-6.04, -7.28, 37.51], [-4.44, -7.29, 36.99], [-5.51, -5.81, 36.99], [-3.89, -8.32, 35.79], [-6.14, -4.87, 35.75], [-6.68, -8.12, 34.88], [-12.2, -8.34, 34.84], [-4.38, -9.76, 34.87], [-6.16, -4.86, 34.01], [-3.91, -8.33, 34.03], [-5.56, -5.9, 32.91], [-4.56, -7.34, 32.91], [-1.73, -0.36, 32.1], [-4.04, -5.94, 32.05], [-6.06, -7.33, 32.01], [-4.51, -7.39, 31.17], [-5.5, -5.9, 31.15], [-3.83, -8.41, 30.01], [-6.1, -4.82, 30.06], [-6.65, -7.89, 29.21], [-12.19, -8.38, 29.05], [-4.41, -9.78, 29.09], [-6.2, -4.78, 28.32], [-3.91, -8.31, 28.26], [-5.46, -5.66, 27.1], [-4.66, -7.12, 27.41], [-11.49, -7.99, 37.29], [-10.47, -3.37, 37.53], [-2.76, -4.83, 37.51], [-10.99, -4.84, 36.99], [-2.24, -3.35, 36.99], [-10.44, -5.86, 35.79], [-2.86, -2.41, 35.75], [-3.41, -5.67, 34.88], [-8.93, -5.88, 34.84], [-10.93, -7.31, 34.87], [-2.89, -2.4, 34.01], [-10.46, -5.87, 34.03], [-2.29, -3.45, 32.91], [-11.11, -4.88, 32.91], [-11.55, -7.77, 32.14], [-10.63, -3.46, 32.02], [-2.8, -4.88, 32.05], [-11.13, -4.9, 31.16], [-2.33, -3.45, 31.15], [-10.46, -5.96, 30.07], [-2.98, -2.37, 30.02], [-3.43, -5.7, 29.19], [-8.91, -5.96, 29.3], [-10.89, -7.37, 29.05], [-3.04, -2.29, 28.23], [-10.32, -5.91, 28.3], [-2.21, -3.48, 27.51], [-10.71, -4.58, 27.35], [-8.21, -5.54, 37.29], [-7.19, -0.92, 37.53], [-9.31, -2.37, 37.51], [-7.72, -2.38, 36.99], [-8.79, -0.9, 36.99], [-7.17, -3.41, 35.79], [-12.68, -9.78, 35.75], [-9.95, -3.21, 34.88], [-5.66, -3.43, 34.84], [-7.66, -4.85, 34.87], [-12.71, -9.77, 34.01], [-7.18, -3.42, 34.03], [-8.84, -0.99, 32.91], [-7.84, -2.43, 32.91], [-8.28, -5.33, 32.11], [-7.34, -1.01, 32.04], [-9.35, -2.42, 32.05], [-7.84, -2.46, 31.21], [-8.83, -1.02, 31.13], [-7.22, -3.47, 30.1], [-9.4, -0.06, 29.89], [-10.1, -3.04, 29.35], [-5.8, -3.32, 29.14], [-7.62, -4.96, 29.31], [-12.78, -9.73, 28.08], [-7.4, -3.53, 28.38], [-8.44, -1.6, 26.27], [-8.43, -3.03, 27.15], [-4.94, -3.08, 37.29], [-7.19, -8.28, 37.53], [-9.31, -9.74, 37.51], [-7.72, -9.75, 36.99], [-8.79, -8.26, 36.99], [-3.89, -0.95, 35.79], [-9.41, -7.32, 35.75], [-6.68, -0.76, 34.88], [-2.38, -0.97, 34.84], [-4.38, -2.4, 34.87], [-9.44, -7.31, 34.01], [-3.91, -0.96, 34.03], [-8.84, -8.36, 32.91], [-7.84, -9.79, 32.91], [-5.01, -2.82, 32.08], [-7.35, -8.35, 32.03], [-6.07, 0.01, 32.07], [-7.84, -9.78, 31.19], [-8.87, -8.39, 31.2], [-3.94, -0.93, 30.05], [-9.5, -7.38, 30.11], [-6.69, -0.48, 29.26], [-2.45, -0.93, 29.14], [-4.51, -2.29, 29.12], [-9.28, -7.35, 28.39], [-4.0, -0.8, 28.3], [-8.46, -7.96, 26.9], [-8.3, -9.65, 27.24]], "largest_force_eV_per_A": 0.069}, "notes_on_the_results": {"warnings": ["The joined cell has rearranged, moving an atom of O in CaO₂ by 2.5 Å, and another search could end elsewhere.", "The crystals have begun to react or mix, and the values include that. These atoms have lost at least half of their shortest bonds to their own crystal, and are bonded to the other: 7 O of CaO₂ (from O to B) and 1 B of YB₆ (from B to O)."]}, "run_times": ["structure search with the learned potential PET-MAD and D3 (274 atoms): 880 s on 16 vCPUs (AMD EPYC).", "r²SCAN+rVV10 potentials and edges of a bulk crystal in our DFT code (3 atoms): 4 s on 16 vCPUs (AMD EPYC).", "HSE06 band edges of a bulk crystal in our DFT code (3 atoms): 6 s on 16 vCPUs (AMD EPYC).", "r²SCAN+rVV10 relaxation of a slab in our DFT code, 3 runs (112 to 274 atoms): 100 to 1,689 s each on 16 vCPUs (Intel Xeon).", "r²SCAN+rVV10 single point of a slab in our DFT code (274 atoms): 304 s on 60 vCPUs (Intel Xeon).", "r²SCAN+rVV10 single point of a slab in our DFT code, 2 runs (112 to 162 atoms): 70 to 325 s each on 16 vCPUs (Intel Xeon)."]}